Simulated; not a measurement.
{"film": "amorphous In₂O₃", "defect": "two H in an oxygen vacancy", "series": "Pairs of H in oxygen vacancies in amorphous In₂O₃, from site to site", "method": "Plane-wave PAW DFT in our DFT code, at the one k-point (¼, ¼, ¼) and at the film's own fixed lattice. r²SCAN found the structures, with the middle of a smooth cutoff at 330 eV in the searches and then at 540 eV. HSE06, DD-PBE0 and HISS are single points at those structures, at 510 eV. DD-PBE0 has 1/ε∞ = 0.243 of exact exchange, by the film's calculated ε∞, and HISS is a double range-separated hybrid. An even number of electrons was relaxed without spin, and then tested for a lower magnetic state in r²SCAN, but in the hybrids only at saddles with a narrow gap. \"HSE06, relaxed\" is no single point, but has each structure converged again in HSE06. At each charge DFT relaxed starting structures about the site, and for a full shell that stayed there a learned potential proposed more. The lowest form at the site was taken, which needn't be the lowest in the cell. Where hops were searched, it then settled, step by step, into any lower minimum that it reaches with its electrons kept, either over less than 0.2 eV or, if that minimum is no hop away, by a way no higher than its lowest hop. Values are for the settled form unless they say otherwise. At charge 0 only forms with both H on metals were searched, and others may lie lower. At +2, which was searched less widely, the pair is H₂, or one H on metal with a hydroxyl near it. A hop moves an O or H by over 1.5 Å to another site, or changes what an H is bonded to. It keeps any trapped electrons at every minimum and saddle on its way, and in r²SCAN has a barrier back of at least 0.15 eV. Its barrier is r²SCAN's highest saddle over the start, with no zero-point energy or correction for images. Where it has several, those within 0.1 eV of that one were tested too, and some lower ones, as where its prefactor is large. Its rate adds the waiting time over any of them that lengthens the wait by a quarter or more in some method. An untested one may still be the slowest. A rate is along that one way, and counts no time in any minimum but the start. A hop's end may fall further. A single hop may be undone, so these aren't the activation energies of diffusion. Climbing-image nudged elastic bands (NEBs) ran towards the likeliest neighbouring minima. A saddle was sought at each hump, and any that converged was relaxed down both sides, until saddles, or NEBs with no hump, joined the two ends, or a few rounds had run. The lowest hops found are given, with each sort of end in turn. Rates are from harmonic transition-state theory with quantum modes and no thermal expansion, times Skodje and Truhlar's tunnelling factor for a parabolic barrier. A prefactor is one saddle's rate divided by exp(−barrier/kT), so it includes the zero-point energy, which the barrier leaves out. Every method's rate has r²SCAN's prefactor, in which any other mode within 15 cm⁻¹ of zero counts as 15. The modes are the whole cell's, at the lower cutoff. Structures and charges are r²SCAN's. In, Ga and Zn count as bonded to O within 2.65, 2.35 and 2.5 Å, and to H within 2.45, 2.2 and 2.25. A bond to O is broken or made if it passes that by 0.15 Å on both sides. Coordinates are in Å from the O, the vacant site, the H or the middle of two H.", "film's_making": "The film is modelled by 7 cubic, periodic and stoichiometric cells of 180 atoms, with no surface and no hydrogen of their own. A learned potential cooled each from a melt, at 30 K/ps from 1,900 to 700 K, at no pressure. Most compositions were cooled more slowly, but those like this one then tend to crystallise. 5 more of this film's cells were dropped for beginning to crystallise. r²SCAN relaxed the cells to zero pressure, though a cube keeps a shear stress of about 1 GPa, and aged them: it put a vacancy (neutral, and +2) or a proton at each O, or a hydride beside each metal atom, relaxed, undid that and relaxed again, and kept any form that was over 0.04 eV lower with no O–O or metal–metal bond. A wider search can still find lower ones. A sputtered or ALD film isn't made so, and its structure may differ.", "known_errors": "At 34 sites r²SCAN's search was repeated with twice the effort and another seed. Of their 50 lowest barriers, 37 stayed within 0.05 eV. The rest moved by a median of 24%, and three several-fold, mostly as the defect began in another form. At the full cutoff and with opposite finite differences, 12 hops' r²SCAN prefactors moved by 0.08 of a decade (root mean square; 20%), but the harmonic approximation itself wasn't tested. Converged again in cells eight times as large, in r²SCAN at the lower cutoff, 61 barriers moved by 0.10 eV (root mean square; 12% of their mean), and most where the defect rearranges the film widely. Nine more had saddles whose filled level lay over r²SCAN's conduction edge or within 0.3 eV of it, and at least four of those ionised. Even with their electrons kept at the defect, the nine fell by 25% on average (17% in HSE06 at those structures), and two by over 75%. At the same structures, 31 r²SCAN barriers differed in VASP by 0.05 eV (root mean square; 6%). Against the RPA at the same structures, 36 barriers of defects with H were on average 12% lower in r²SCAN, and 7 to 8% in HSE06 and DD-PBE0, while HISS's scattered by 12%. For 24 of bare vacancies, the root mean square difference was 5% in HSE06 and DD-PBE0, 10% in r²SCAN and 14% in HISS.", "lab_check": "We found no measured barrier or rate that is known to be this defect's, so these values are unchecked. Models of films' anneals and transistors' drift that were built on like calculations have missed their tests against measurements.", "cell": {"atoms": "In72 O108", "side_Å": 13.55, "film's_density_g/cm³": 6.77}, "site": "cell 2, site 152 (In4), an O that was chosen at random, apart from its cell's others", "charges": [{"charge": "0", "start": {"vacant_O_site_in_the_perfect_film": {"its_metals_(and_how_many_O_each_has)": "In at 2.12 Å (6 O), In at 2.15 Å (5 O), In at 2.17 Å (5 O), In at 2.47 Å (5 O)", "Bader_charge_e": -1.29, "electron's_potential_energy_over_the_mean_at_O_eV": -0.19}, "hydrogen_is": "two H on metals", "hydrogen": [{"nearest_O_Å": 2.617, "its_metals": "In at 1.84 Å (5 O), In at 2.20 Å (3 O)", "other_H_Å": 2.739, "Bader_charge_e": -0.46}, {"nearest_O_Å": 2.602, "its_metals": "In at 1.78 Å (3 O), In at 2.10 Å (4 O)", "other_H_Å": 2.739, "Bader_charge_e": -0.41}]}, "search": "121 relaxations at neighbouring places, 23 NEBs and 26 saddles", "ionising": "It can give electrons to the conduction band, as it becomes one H on metal and a hydroxyl. In r²SCAN the lowest such way found has its top 1.15 eV over the start. That is only an upper bound, and has no rate, since the band lies well over its true edge at this k-point. That way is lower than any hop that was found at this charge, so in r²SCAN it would probably ionise first.", "hops": [{"hop": "H moves among the metals", "saddles_on_the_way": 3, "H_moves_Å": [4.13, 2.96], "film's_change": {"furthest_move": "O by 1.42 Å", "move_over_0.5_Å": "5 O and 2 In", "bonds_broken": "7 In–O", "bonds_made": "7 In–O"}, "saddle": {"its_unstable_mode_moves_most": "H", "hydrogen": [{"nearest_O_Å": 2.089, "its_metals": "In at 1.73 Å (4 O)", "other_H_Å": 2.672, "Bader_charge_e": -0.36}, {"nearest_O_Å": 2.654, "its_metals": "In at 1.85 Å (4 O), In at 2.03 Å (4 O)", "other_H_Å": 2.672, "Bader_charge_e": -0.48}], "atoms_within_3.5_Å_of_the_moving_H_xyz": "H 0.00 0.00 0.00; In 1.47 0.43 0.80; O -0.23 -0.53 -2.01; In -1.70 -1.62 -1.04; O 0.24 0.21 2.57; O -1.41 2.02 0.97; H 1.22 2.37 0.23; In -0.59 1.45 -2.18; O -2.54 -0.95 0.89; O 2.25 -1.78 0.53; In -1.81 0.46 2.32; O -2.69 0.77 -1.54; O 3.01 0.70 -0.88", "imaginary_wavenumber_cm⁻¹": 114}, "end": {"hydrogen_is": "two H on metals", "hydrogen": [{"nearest_O_Å": 2.332, "its_metals": "In at 1.82 Å (5 O), In at 2.00 Å (5 O)", "other_H_Å": 4.119, "Bader_charge_e": -0.41}, {"nearest_O_Å": 2.637, "its_metals": "In at 1.96 Å (4 O), In at 2.00 Å (4 O)", "other_H_Å": 4.119, "Bader_charge_e": -0.47}]}, "end_over_the_start_eV": {"r²SCAN": 0.96, "HSE06": 0.82, "DD-PBE0": 0.83, "HISS": 0.73}, "barrier_eV": {"r²SCAN": 1.22, "HSE06": 1.01, "DD-PBE0": 1.03, "HISS": 0.84}, "barrier's_range_across_methods": {"eV": 0.38, "percent_of_their_mean": 37}, "repeats": [{"method": "Exact exchange with RPA correlation in our DFT code, on r²SCAN's orbitals, with a screening cutoff of 200 eV and at the same k-point and structures. The program warns of so coarse a mesh, but in one InGaZnO₄ cell a 2×2×2 one moved a level and two barriers by under 0.01 eV (about 1% of a barrier).", "barrier_eV": 1.05}], "zero-point_change_eV": 0.04, "rates": {"100 °C": {"prefactor_THz": 2.4, "log10_of_the_rate_per_second": {"r²SCAN": -4.1, "HSE06": -1.3, "DD-PBE0": -1.5, "HISS": 1.0}, "range_in_decades": 5.1, "H's_rate_over_D's": 1.1}, "250 °C": {"prefactor_THz": 3.3, "log10_of_the_rate_per_second": {"r²SCAN": 0.8, "HSE06": 2.8, "DD-PBE0": 2.6, "HISS": 4.4}, "range_in_decades": 3.7, "H's_rate_over_D's": 1.1}, "400 °C": {"prefactor_THz": 3.8, "log10_of_the_rate_per_second": {"r²SCAN": 3.4, "HSE06": 5.0, "DD-PBE0": 4.9, "HISS": 6.3}, "range_in_decades": 2.9, "H's_rate_over_D's": 1.1}}}, {"hop": "from two H on metals to one H on metal and a hydroxyl", "saddles_on_the_way": 3, "H_moves_Å": [2.02, 0.56], "film's_change": {"furthest_move": "O by 1.24 Å", "move_over_0.5_Å": "10 O and 5 In", "bonds_broken": "9 In–O", "bonds_made": "7 In–O"}, "saddle": {"its_unstable_mode_moves_most": "H", "hydrogen": [{"nearest_O_Å": 1.483, "its_metals": "In at 1.77 Å (3 O)", "other_H_Å": 3.915, "Bader_charge_e": -0.01}, {"nearest_O_Å": 2.544, "its_metals": "In at 1.85 Å (4 O), In at 2.03 Å (4 O)", "other_H_Å": 3.915, "Bader_charge_e": -0.44}], "atoms_within_3.5_Å_of_the_moving_H_xyz": "H 0.00 0.00 0.00; O 1.34 -0.36 -0.53; In -0.78 -0.86 1.33; In 2.38 0.29 1.18; In 1.36 1.07 -2.10; O -0.69 0.74 -2.57; O 1.15 -0.75 2.51; O -2.06 -1.73 -1.18; In -2.49 0.24 -1.64; In 1.32 -2.61 -0.81; O 0.16 -2.94 0.93; O 0.95 3.02 -1.23; O 2.21 2.33 1.35", "imaginary_wavenumber_cm⁻¹": 1057}, "end": {"hydrogen_is": "one H on metal and a hydroxyl", "hydrogen": [{"nearest_O_Å": 0.995, "next_O_Å": 2.64, "between_those_O_Å": 3.06, "nearest_O's_metals": "In at 2.19 Å (6 O), In at 2.21 Å (4 O), In at 2.43 Å (5 O)", "other_H_Å": 4.463, "Bader_charge_e": 0.48}, {"nearest_O_Å": 2.489, "its_metals": "In at 1.87 Å (4 O), In at 1.95 Å (4 O)", "other_H_Å": 4.463, "Bader_charge_e": -0.44}], "trapped_electrons": {"of_the_highest_filled_level": "In with 3 O has 25% (and gains 0.90 e)"}}, "end_over_the_start_eV": {"r²SCAN": 0.71, "HSE06": 0.4, "DD-PBE0": 0.43, "HISS": 0.4}, "barrier_eV": {"r²SCAN": 1.38, "HSE06": 1.23, "DD-PBE0": 1.24, "HISS": 1.27}, "barrier's_range_across_methods": {"eV": 0.15, "percent_of_their_mean": 12}, "zero-point_change_eV": -0.01, "rates": {"100 °C": {"prefactor_THz": 280.0, "log10_of_the_rate_per_second": {"r²SCAN": -4.2, "HSE06": -2.2, "DD-PBE0": -2.3, "HISS": -2.7}, "range_in_decades": 2.0, "H's_rate_over_D's": 2.2}, "250 °C": {"prefactor_THz": 190.0, "log10_of_the_rate_per_second": {"r²SCAN": 1.0, "HSE06": 2.4, "DD-PBE0": 2.3, "HISS": 2.0}, "range_in_decades": 1.4, "H's_rate_over_D's": 1.7}, "400 °C": {"prefactor_THz": 170.0, "log10_of_the_rate_per_second": {"r²SCAN": 3.9, "HSE06": 5.0, "DD-PBE0": 4.9, "HISS": 4.7}, "range_in_decades": 1.1, "H's_rate_over_D's": 1.6}}, "notes": ["At the end, in r²SCAN, the highest filled level lies over the conduction edge or within 0.3 eV of it, so in a larger cell the band may take its electrons."]}, {"hop": "H moves among the metals", "saddles_on_the_way": 2, "H_moves_Å": [2.31, 2.97], "film's_change": {"furthest_move": "O by 1.44 Å", "move_over_0.5_Å": "4 O and 2 In", "bonds_broken": "6 In–O", "bonds_made": "5 In–O"}, "saddle": {"its_unstable_mode_moves_most": "H", "hydrogen": [{"nearest_O_Å": 2.387, "its_metals": "In at 1.90 Å (4 O), In at 2.17 Å (4 O)", "other_H_Å": 2.096, "Bader_charge_e": -0.48}, {"nearest_O_Å": 2.477, "its_metals": "In at 1.71 Å (4 O), In at 2.38 Å (4 O), In at 2.44 Å (4 O)", "other_H_Å": 2.096, "Bader_charge_e": -0.4}], "atoms_within_3.5_Å_of_the_moving_H_xyz": "H 0.00 0.00 0.00; In 0.21 -1.67 -0.32; H -1.04 1.47 -1.08; In 0.72 2.13 -0.78; In -1.79 1.36 0.95; O 0.09 2.09 1.32; O -2.72 -0.08 -0.15; O 2.14 -1.58 0.84; O 1.69 -1.26 -1.97; O -1.30 -2.50 0.88; O 2.65 1.46 -0.21; In 3.22 -0.51 -0.69", "imaginary_wavenumber_cm⁻¹": 228}, "end": {"hydrogen_is": "two H on metals", "hydrogen": [{"nearest_O_Å": 2.223, "its_metals": "In at 1.88 Å (4 O), In at 2.06 Å (6 O)", "other_H_Å": 2.394, "Bader_charge_e": -0.46}, {"nearest_O_Å": 2.623, "its_metals": "In at 1.84 Å (5 O), In at 2.06 Å (4 O)", "other_H_Å": 2.394, "Bader_charge_e": -0.46}]}, "end_over_the_start_eV": {"r²SCAN": 1.22, "HSE06": 1.11, "DD-PBE0": 1.12, "HISS": 1.04}, "barrier_eV": {"r²SCAN": 1.42, "HSE06": 1.25, "DD-PBE0": 1.26, "HISS": 1.15}, "barrier's_range_across_methods": {"eV": 0.27, "percent_of_their_mean": 22}, "zero-point_change_eV": 0.03, "rates": {"100 °C": {"prefactor_THz": 3.1, "log10_of_the_rate_per_second": {"r²SCAN": -6.7, "HSE06": -4.4, "DD-PBE0": -4.6, "HISS": -3.0}, "range_in_decades": 3.7, "H's_rate_over_D's": 1.2}, "250 °C": {"prefactor_THz": 4.1, "log10_of_the_rate_per_second": {"r²SCAN": -1.1, "HSE06": 0.6, "DD-PBE0": 0.4, "HISS": 1.6}, "range_in_decades": 2.6, "H's_rate_over_D's": 1.2}, "400 °C": {"prefactor_THz": 4.6, "log10_of_the_rate_per_second": {"r²SCAN": 2.0, "HSE06": 3.3, "DD-PBE0": 3.2, "HISS": 4.1}, "range_in_decades": 2.0, "H's_rate_over_D's": 1.2}}}], "notes": ["At the start, relaxing in HSE06 led to another structure, with a move of 1.1 Å, so that has no value."]}], "note_on_the_runs": "A run of rough relaxations has up to four, with the time of all and the steps of the longest.", "run_times": ["rough r²SCAN relaxations of a search, in our DFT code, 32 runs (181 atoms): 323 to 944 s each on 8 vCPUs (AMD EPYC).", "rough r²SCAN bands, with their saddles and descents, in our DFT code, 23 runs (181 atoms): 212 to 2,576 s each on 8 vCPUs (AMD EPYC).", "r²SCAN saddle search and single point, in our DFT code, 4 runs (181 atoms): 360 to 452 s each on 8 vCPUs (AMD EPYC).", "single points in HSE06, DD-PBE0, HISS, with the search for lower states, in our DFT code, 6 runs (181 atoms): 41 to 55 s each on one H200.", "HSE06 saddle search and single point, in our DFT code, 3 runs (181 atoms): 30 to 42 s each on one H200.", "r²SCAN relaxation and single point, in our DFT code, 3 runs (181 atoms): 331 to 405 s each on 8 vCPUs (AMD EPYC).", "HSE06 relaxation and single point, in our DFT code, 3 runs (181 atoms): 23 to 28 s each on one H200.", "the whole cell's rough r²SCAN force constants, by finite differences, in our DFT code, 4 runs (181 atoms): 218 to 243 s each on one H200.", "single point with r²SCAN, then the RPA, in our DFT code, 2 runs (181 atoms): 119 to 122 s each on one H200.", "the whole cell's rough r²SCAN force constants, by finite differences, in our DFT code (181 atoms): 267 s on one H100.", "single points in r²SCAN, HSE06, DD-PBE0, HISS, with the search for lower states, in our DFT code, 2 runs (181 atoms): 41 to 46 s each on one H100."]}